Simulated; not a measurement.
{"title": "Ordered monolayers of R–COOH (R = 1H,1H,2H,2H-perfluorodecyl) on bare α-Al₂O₃(1-102)", "method": "Plane-wave PAW DFT in VASP 6.6.1, at 0 K with no vibrations. rev-vdW-DF2 relaxed the structures, and r²SCAN+rVV10, optB88-vdW and BEEF-vdW are single points on those. The three vdW-DFs use VASP's recommended PAW datasets at 500 eV, and r²SCAN+rVV10 harder ones at 600 eV. The single points have real-space projectors, a dipole correction and on a metal a finer mesh of k-points than the relaxations. Smearing is Gaussian, of 0.15 eV on a metal and otherwise 0.03, and energies are extrapolated to none. At each density, rigid molecules with extended chains were packed from random starts, the learned potential PET-MAD-S with D3 relaxed and varied the best of those, and DFT relaxed the lowest few. The free molecule is the lowest of up to four conformers, with its chain extended. A second search on the potential began from the lowest arrangements of the heads and their protons that it had found with ethyl tails.", "known_errors": "This kind of calculation missed our marks against measured monolayers, each of which was compared at its measured density, or else at the one with the lowest energy per molecule. For 33 layers the change of work function was off by 0.5 to 0.6 eV (69 to 87%, by the functional), mostly too negative, which is about as poor as guessing one value. Only 8 of those were measured from a clean face, and there rev-vdW-DF2 was off by 0.4 eV (56%). The tilts of 22 were off by 23° (109%), mostly too large. The thicknesses of 13 were off by 18%, and the densities of 18 by 19%, both mostly too small. The energies are unchecked. A second, harder search of 55 random layers found a packing over 0.1 eV lower for 3 of them, by up to 0.3 eV (16%). It moved their changes of work function, which depend strongly on the packing, by about 0.14 eV (12%) on average, and by up to 1.6 eV. Finer k-points moved 16 layers' energies by at most 0.02 eV (0.3% on average). The layer is a perfect crystal with at most three molecules in its cell, on a flat face. So small a cell can space the heads unevenly, which overstates a layer's crowding. A real layer has disordered chains, domains and pinholes, and may rebuild the face, as thiolates do on Cu, Ag and Au by binding adatoms. The search started from the stated form of the head, with acidic protons free to move, so another form may be lower. No barrier to forming the layer, or to its falling apart, was calculated. The energies leave out the entropy that a gas loses on binding, and any solvent, so they don't by themselves say which density forms. ", "face": {"name": "bare α-Al₂O₃(1-102)", "made": "The slab was cut from the bulk crystal, with 3 layers of five planes, of which the lowest is held. Its back is bare and relaxed. It keeps the lattice constants of r²SCAN+rVV10, and was relaxed again in each layer's own cell."}, "molecule": {"formula": "C₁₁H₅F₁₇O₂", "smiles": "OC(=O)CCC(F)(F)C(F)(F)C(F)(F)C(F)(F)C(F)(F)C(F)(F)C(F)(F)C(F)(F)F", "R": "1H,1H,2H,2H-perfluorodecyl"}, "equation": "R–COOH → RCOO* + H*", "notation": "* marks what is on the face, and a negative energy is downhill from the clean face and the gas. The H* is on one of the face's anions. A tilt is from the face's normal, and the thickness runs from the clean face's highest atom to each molecule's highest, both other than H, and is averaged over the cell's molecules. The change of work function is that of the vacuum level over the face, against that under the slab. It leaves out band bending.", "layers": [{"molecules_per_nm²": 3.08, "area_per_molecule_Å²": 32.5, "molecules_in_the_cell": 3, "k_points": "1×3", "energy_of_the_equation_per_molecule_eV": {"rev-vdW-DF2": -3.65, "r²SCAN+rVV10": -4.06, "optB88-vdW": -4.25, "BEEF-vdW": -3.43}, "energy_per_area_in_rev-vdW-DF2_eV_per_nm²": -11.2, "change_of_work_function_eV": {"rev-vdW-DF2": -0.07, "r²SCAN+rVV10": -0.05, "optB88-vdW": -0.07, "BEEF-vdW": 0.01}, "tilt_of_each_tail_degrees": [42, 40, 35], "thickness_Å": 12.8, "gauche_bonds_within_the_cell's_tails": 1, "each_molecule's_bonds_to_the_face_Å": ["O–Al 1.89, O–Al 1.94", "O–Al 1.89, O–Al 1.95", "O–Al 1.89, O–Al 1.93"], "packings_relaxed_with_the_potential": 479, "DFT's_other_packings_above_it_eV_per_molecule": [0.05, 0.14]}, {"molecules_per_nm²": 2.74, "area_per_molecule_Å²": 36.5, "molecules_in_the_cell": 2, "k_points": "1×3", "energy_of_the_equation_per_molecule_eV": {"rev-vdW-DF2": -3.63, "r²SCAN+rVV10": -4.08, "optB88-vdW": -4.28, "BEEF-vdW": -3.37}, "energy_per_area_in_rev-vdW-DF2_eV_per_nm²": -10.0, "change_of_work_function_eV": {"rev-vdW-DF2": -0.34, "r²SCAN+rVV10": -0.32, "optB88-vdW": -0.34, "BEEF-vdW": -0.28}, "tilt_of_each_tail_degrees": [50, 48], "thickness_Å": 11.1, "gauche_bonds_within_the_cell's_tails": 2, "each_molecule's_bonds_to_the_face_Å": ["O–Al 1.89, O–Al 1.92", "O–Al 1.93, O–Al 1.94"], "packings_relaxed_with_the_potential": 480, "DFT's_other_packings_above_it_eV_per_molecule": [0.0, 0.02, 0.07, 0.17]}, {"molecules_per_nm²": 2.05, "area_per_molecule_Å²": 48.7, "molecules_in_the_cell": 1, "k_points": "2×3", "energy_of_the_equation_per_molecule_eV": {"rev-vdW-DF2": -3.67, "r²SCAN+rVV10": -4.15, "optB88-vdW": -4.31, "BEEF-vdW": -3.3}, "energy_per_area_in_rev-vdW-DF2_eV_per_nm²": -7.5, "change_of_work_function_eV": {"rev-vdW-DF2": -1.11, "r²SCAN+rVV10": -1.09, "optB88-vdW": -1.11, "BEEF-vdW": -1.06}, "tilt_of_each_tail_degrees": [61], "thickness_Å": 8.9, "gauche_bonds_within_the_cell's_tails": 1, "each_molecule's_bonds_to_the_face_Å": ["O–Al 1.90, O–Al 1.93"], "packings_relaxed_with_the_potential": 238, "DFT's_other_packings_above_it_eV_per_molecule": [0.05, 0.05, 0.24]}], "between_the_densities": {"molecules_per_nm²_with_the_lowest_energy_per_molecule": {"rev-vdW-DF2": 2.05, "r²SCAN+rVV10": 2.05, "optB88-vdW": 2.05, "BEEF-vdW": 3.08}, "one_density_is_within_0.05_eV_of_the_lowest_in_every_method": false, "energy_of_each_added_molecule_eV": {"from 2.05 to 2.74 per nm²": {"rev-vdW-DF2": -3.5, "r²SCAN+rVV10": -3.9, "optB88-vdW": -4.2, "BEEF-vdW": -3.6}, "from 2.74 to 3.08 per nm²": {"rev-vdW-DF2": -3.7, "r²SCAN+rVV10": -3.9, "optB88-vdW": -4.1, "BEEF-vdW": -4.0}}, "note": "An added molecule's energy is a small difference between two layers, which magnifies their errors several times."}, "structure_of_one_layer": {"molecules_per_nm²": 3.08, "cell_Å": [[-3.511, 13.527, 0.0], [-6.614, -2.254, 0.0], [0.0, 0.0, 42.0]], "atoms_Å": ["O -4.00 9.23 1.00 held", "O -3.53 11.89 1.00 held", "Al -4.87 10.72 1.41 held", "Al -8.42 9.72 1.41 held", "O -8.18 7.91 1.92 held", "O -4.76 3.16 1.92 held", "Al -3.06 9.33 2.69 held", "Al -3.96 12.73 2.69 held", "O -4.17 10.77 3.13 held", "O -8.76 10.34 3.13 held", "O -7.07 8.48 4.43", "O -4.89 4.41 4.42", "Al -8.14 9.95 4.82", "Al -4.84 11.07 4.82", "O -4.71 9.36 5.53", "O -3.03 11.37 5.54", "Al -3.77 13.03 6.27", "Al -2.91 9.66 6.26", "O -5.50 3.22 6.58", "O -7.70 7.30 6.61", "O -3.58 9.93 7.94", "O -9.79 10.41 7.97", "Al -4.67 11.36 8.38", "Al -6.19 3.47 8.23", "O -7.88 8.56 9.09", "O -4.46 3.81 9.18", "Al -2.83 9.99 9.90", "Al -3.69 13.29 9.82", "O -3.80 11.48 10.07", "O -6.70 4.35 10.27", "O -2.24 2.47 1.00 held", "O -1.77 5.12 1.00 held", "Al -3.12 3.95 1.41 held", "Al -6.66 2.96 1.41 held", "O -6.43 1.15 1.92 held", "O -6.51 9.92 1.92 held", "Al -1.30 2.57 2.69 held", "Al -2.21 5.97 2.69 held", "O -2.41 4.01 3.13 held", "O -7.01 3.58 3.13 held", "O -5.31 1.71 4.43", "O -6.65 11.17 4.43", "Al -6.39 3.18 4.81", "Al -3.08 4.30 4.82", "O -2.95 2.60 5.54", "O -1.27 4.60 5.55", "Al -2.03 6.29 6.24", "Al -1.15 2.90 6.26", "O -7.29 9.99 6.61", "O -5.95 0.54 6.63", "O -1.85 3.14 8.00", "O -8.00 3.62 7.92", "Al -2.93 4.59 8.36", "Al -7.98 10.24 8.31", "O -6.13 1.83 9.05", "O -6.22 10.57 9.15", "Al -1.01 3.28 9.84", "Al -1.86 6.52 9.62", "O -2.02 4.75 10.06", "O -8.46 11.07 10.23", "O -6.43 4.72 1.00 held", "O -5.96 7.38 1.00 held", "Al -7.30 6.21 1.41 held", "Al -4.23 7.46 1.41 held", "O -4.00 5.66 1.92 held", "O -0.57 0.91 1.92 held", "Al -5.48 4.82 2.69 held", "Al -6.39 8.22 2.69 held", "O -6.59 6.26 3.13 held", "O -4.58 8.09 3.13 held", "O -2.88 6.23 4.44", "O -0.71 2.16 4.43", "Al -3.96 7.70 4.82", "Al -7.27 6.57 4.82", "O -7.13 4.85 5.53", "O -5.46 6.86 5.54", "Al -6.20 8.53 6.25", "Al -5.33 5.17 6.23", "O -1.34 0.98 6.60", "O -3.52 5.04 6.64", "O -6.03 5.38 7.97", "O -5.63 8.13 7.94", "Al -7.13 6.93 8.37", "Al -2.04 1.24 8.29", "O -3.66 6.31 9.08", "O -6.89 -0.70 9.18", "Al -5.22 5.53 9.68", "Al -6.01 8.80 9.84", "O -6.19 6.94 10.05", "O -2.53 2.08 10.24", "O -8.18 11.49 1.00 held", "O -4.20 0.61 1.00 held", "Al -5.55 -0.55 1.41 held", "Al -2.48 0.70 1.41 held", "O -5.75 12.42 1.92 held", "O -2.33 7.67 1.92 held", "Al -7.24 11.59 2.69 held", "Al -4.64 1.46 2.69 held", "O -4.84 -0.50 3.13 held", "O -2.82 1.32 3.13 held", "O -4.63 12.99 4.43", "O -2.47 8.91 4.43", "Al -2.20 0.92 4.81", "Al -5.51 -0.21 4.82", "O -8.89 11.62 5.54", "O -3.70 0.09 5.56", "Al -4.43 1.75 6.25", "Al -7.09 11.91 6.27", "O -3.11 7.74 6.63", "O -5.27 11.81 6.63", "O -4.28 -1.37 7.99", "O -3.85 1.40 7.97", "Al -5.36 0.09 8.38", "Al -3.83 8.08 8.38", "O -1.94 -0.43 9.05", "O -8.59 6.03 9.14", "Al -6.95 12.28 9.82", "Al -4.37 2.01 9.82", "O -4.48 0.20 10.06", "O -4.24 8.81 10.11", "O -0.27 11.28 11.57", "C -0.83 10.17 11.93", "O -2.01 9.84 11.60", "C -0.12 9.21 12.86", "C 1.38 9.44 13.03", "C 2.11 8.13 13.09", "F 2.27 7.60 11.77", "F 1.41 7.15 13.76", "C 3.56 8.09 13.67", "F 4.04 6.82 13.53", "F 4.35 8.94 12.93", "C 3.68 8.51 15.19", "F 3.28 9.81 15.30", "F 2.82 7.73 15.91", "C 5.12 8.44 15.82", "F 5.76 7.29 15.43", "F 5.83 9.50 15.34", "C 5.11 8.48 17.39", "F 4.31 9.51 17.80", "F 4.57 7.30 17.83", "C 6.51 8.66 18.07", "F 7.31 7.61 17.70", "F 7.08 9.82 17.61", "C 6.47 8.75 19.63", "F 5.99 9.98 19.98", "F 5.64 7.80 20.15", "C 7.87 8.56 20.32", "F 8.22 7.26 20.33", "F 7.79 9.00 21.60", "F 8.83 9.27 19.67", "H -0.34 8.22 12.46", "H -0.64 9.26 13.83", "H 1.59 10.01 13.95", "H 1.82 10.02 12.19", "O -6.25 12.14 11.57", "C -5.13 12.51 12.02", "O -4.49 13.56 11.58", "C -4.55 11.70 13.14", "C -3.31 12.30 13.79", "C -2.90 11.47 14.98", "F -2.71 10.14 14.62", "F -3.89 11.48 15.94", "C -1.59 11.96 15.68", "F -0.53 11.72 14.82", "F -1.70 13.30 15.86", "C -1.27 11.29 17.06", "F -2.15 11.78 17.98", "F -1.43 9.94 16.96", "C 0.20 11.58 17.57", "F 1.04 10.65 17.02", "F 0.58 12.82 17.16", "C 0.31 11.52 19.13", "F -0.22 12.67 19.63", "F -0.42 10.45 19.57", "C 1.77 11.37 19.67", "F 2.16 10.07 19.53", "F 2.61 12.16 18.93", "C 1.90 11.79 21.18", "F 1.85 13.15 21.27", "F 0.85 11.26 21.87", "C 3.21 11.33 21.89", "F 3.29 9.98 21.96", "F 3.22 11.83 23.14", "F 4.29 11.80 21.22", "H -4.33 10.71 12.69", "H -5.35 11.52 13.88", "H -3.50 13.32 14.13", "H -2.47 12.34 13.08", "O -5.17 2.34 11.55", "C -5.84 1.36 12.07", "O -6.91 0.89 11.58", "C -5.35 0.74 13.35", "C -4.27 1.56 14.06", "C -3.80 0.83 15.30", "F -3.29 -0.42 14.95", "F -4.87 0.61 16.16", "C -2.69 1.55 16.10", "F -1.50 1.40 15.43", "F -2.97 2.89 16.15", "C -2.52 1.04 17.58", "F -3.50 1.63 18.33", "F -2.69 -0.31 17.60", "C -1.13 1.37 18.22", "F -0.22 0.47 17.74", "F -0.75 2.62 17.86", "C -1.16 1.29 19.79", "F -1.69 2.45 20.27", "F -1.95 0.25 20.17", "C 0.26 1.08 20.42", "F 0.60 -0.23 20.27", "F 1.16 1.85 19.74", "C 0.35 1.44 21.94", "F 0.37 2.80 22.07", "F -0.76 0.95 22.58", "C 1.61 0.88 22.66", "F 1.55 -0.46 22.79", "F 1.68 1.42 23.90", "F 2.73 1.20 21.98", "H -4.95 -0.25 13.04", "H -6.21 0.54 14.00", "H -4.66 2.54 14.36", "H -3.40 1.73 13.40", "H -6.42 3.62 10.87", "H -8.17 10.38 10.87", "H -2.24 1.39 10.90"]}, "run_times": ["rev-vdW-DF2 relaxation of a molecule in VASP, with the learned potential PET-MAD-S choosing the steps, 2 runs (35 atoms): 858 to 1,319 s each on 32 vCPUs (AMD EPYC).", "single points of a molecule in VASP, in rev-vdW-DF2, optB88-vdW, BEEF-vdW (35 atoms): 770 s on 32 vCPUs (Intel Xeon).", "single points of a molecule in VASP, in r²SCAN+rVV10 (35 atoms): 726 s on 32 vCPUs (AMD EPYC).", "search over packings with the learned potential PET-MAD-S and D3, 12 runs (112 to 225 atoms): 834 to 3,193 s each on 32 vCPUs (AMD EPYC, Intel Xeon).", "rev-vdW-DF2 relaxation in VASP, with the learned potential PET-MAD-S choosing the steps, 22 runs (60 to 225 atoms): 222 to 4,218 s each on 32 vCPUs (AMD EPYC, Intel Xeon).", "single points in VASP, in rev-vdW-DF2, optB88-vdW, BEEF-vdW, 6 runs (60 to 225 atoms): 314 to 2,753 s each on 32 vCPUs (AMD EPYC, Intel Xeon).", "single points in VASP, in r²SCAN+rVV10, 6 runs (60 to 225 atoms): 412 to 3,304 s each on 32 vCPUs (AMD EPYC, Intel Xeon).", "single points in VASP, in rev-vdW-DF2, with spin, 3 runs (95 to 225 atoms): 291 to 1,944 s each on 32 vCPUs (AMD EPYC, Intel Xeon).", "search over packings with the learned potential PET-MAD-S and D3, 6 runs (71 to 95 atoms): 260 to 668 s each on 16 vCPUs (AMD EPYC, Intel Xeon)."]}